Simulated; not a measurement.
{"film": "amorphous InGaZnO₄ of low density (4.75 g/cm³)", "defect": "an oxygen vacancy", "series": "Oxygen vacancies in amorphous InGaZnO₄ of low density (4.75 g/cm³), from site to site", "method": "Plane-wave PAW DFT in our DFT code, at the one k-point (¼, ¼, ¼) and at the film's own fixed lattice. r²SCAN found the structures, with the middle of a smooth cutoff at 330 eV in the searches and then at 540 eV. HSE06, DD-PBE0 and HISS are single points at those structures, at 510 eV. DD-PBE0 has 1/ε∞ = 0.337 of exact exchange, by the film's calculated ε∞, and HISS is a double range-separated hybrid. An even number of electrons was relaxed without spin, and then tested for a lower magnetic state in r²SCAN, but in the hybrids only at saddles with a narrow gap. \"HSE06, relaxed\" is no single point, but has each structure converged again in HSE06. At each charge DFT relaxed starting structures about the site, and for a full shell that stayed there a learned potential proposed more. The lowest form at the site was taken, which needn't be the lowest in the cell. Where hops were searched, it then settled, step by step, into any lower minimum that it reaches with its electrons kept, either over less than 0.2 eV or, if that minimum is no hop away, by a way no higher than its lowest hop. Values are for the settled form unless they say otherwise. A vacancy lies at that O site of the perfect film which is left over when all O are matched to those by the least movement, so it can move while trapped electrons stay on some of the same metals. An ionised one often settles at another site, and its main level then includes that move. Annealing, which wasn't done, would let an ionised one find lower sites and the glass close up further about it, and so raise its levels. A hop moves an O or H by over 1.5 Å to another site, or changes what an H is bonded to. It keeps any trapped electrons at every minimum and saddle on its way, and in r²SCAN has a barrier back of at least 0.15 eV. Its barrier is r²SCAN's highest saddle over the start, with no zero-point energy or correction for images. Where it has several, those within 0.1 eV of that one were tested too, and some lower ones, as where its prefactor is large. Its rate adds the waiting time over any of them that lengthens the wait by a quarter or more in some method. An untested one may still be the slowest. A rate is along that one way, and counts no time in any minimum but the start. A hop's end may fall further. A single hop may be undone, so these aren't the activation energies of diffusion. Climbing-image nudged elastic bands (NEBs) ran towards the likeliest neighbouring minima. A saddle was sought at each hump, and any that converged was relaxed down both sides, until saddles, or NEBs with no hump, joined the two ends, or a few rounds had run. The lowest hops found are given, with each sort of end in turn. Rates are from harmonic transition-state theory with quantum modes and no thermal expansion, times Skodje and Truhlar's tunnelling factor for a parabolic barrier. A prefactor is one saddle's rate divided by exp(−barrier/kT), so it includes the zero-point energy, which the barrier leaves out. Every method's rate has r²SCAN's prefactor, in which any other mode within 15 cm⁻¹ of zero counts as 15. The modes are the whole cell's, at the lower cutoff. Structures and charges are r²SCAN's. In, Ga and Zn count as bonded to O within 2.65, 2.35 and 2.5 Å, and to H within 2.45, 2.2 and 2.25. A bond to O is broken or made if it passes that by 0.15 Å on both sides. Coordinates are in Å from the O, the vacant site, the H or the middle of two H.", "film's_making": "The film is modelled by 8 cubic, periodic and stoichiometric cells of 168 atoms, with no surface and no hydrogen of their own. A learned potential cooled each from a melt, at 10 K/ps from 1,900 to 700 K, in a swollen box that it then released, which left it less dense, with wider voids. r²SCAN relaxed the cells to zero pressure, though a cube keeps a shear stress of about 1 GPa, and aged them: it put a vacancy (neutral, and +2) or a proton at each O, or a hydride beside each metal atom, relaxed, undid that and relaxed again, and kept any form that was over 0.04 eV lower with no O–O or metal–metal bond. A wider search can still find lower ones. A sputtered or ALD film isn't made so, and its structure may differ.", "known_errors": "At 34 sites r²SCAN's search was repeated with twice the effort and another seed. Of their 50 lowest barriers, 37 stayed within 0.05 eV. The rest moved by a median of 24%, and three several-fold, mostly as the defect began in another form. At the full cutoff and with opposite finite differences, 12 hops' r²SCAN prefactors moved by 0.08 of a decade (root mean square; 20%), but the harmonic approximation itself wasn't tested. Converged again in cells eight times as large, in r²SCAN at the lower cutoff, 61 barriers moved by 0.10 eV (root mean square; 12% of their mean), and most where the defect rearranges the film widely. Nine more had saddles whose filled level lay over r²SCAN's conduction edge or within 0.3 eV of it, and at least four of those ionised. Even with their electrons kept at the defect, the nine fell by 25% on average (17% in HSE06 at those structures), and two by over 75%. At the same structures, 31 r²SCAN barriers differed in VASP by 0.05 eV (root mean square; 6%). Against the RPA at the same structures, 36 barriers of defects with H were on average 12% lower in r²SCAN, and 7 to 8% in HSE06 and DD-PBE0, while HISS's scattered by 12%. For 24 of bare vacancies, the root mean square difference was 5% in HSE06 and DD-PBE0, 10% in r²SCAN and 14% in HISS. ", "lab_check": "We found no measured barrier or rate that is known to be this defect's, so these values are unchecked. Models of films' anneals and transistors' drift that were built on like calculations have missed their tests against measurements.", "cell": {"atoms": "In24 Ga24 Zn24 O96", "side_Å": 13.77, "film's_density_g/cm³": 4.75}, "site": "cell 5, site 116 (In3), an O that was chosen at random, apart from its cell's others", "charges": [{"charge": "+2", "start": {"vacant_O_site_in_the_perfect_film,_which_isn't_the_chosen_one": {"its_metals_(and_how_many_O_each_has)": "Zn at 2.00 Å (4 O), Zn at 2.02 Å (4 O), In at 2.13 Å (5 O), In at 2.25 Å (5 O)", "Bader_charge_e": -1.29, "electron's_potential_energy_over_the_mean_at_O_eV": 0.33}}, "search": "19 relaxations at neighbouring places, 46 NEBs and 62 saddles, after pooling with another search in this cell", "hops": [{"hop": "the vacancy moves", "saddles_on_the_way": 4, "film's_change": {"furthest_move": "O by 2.50 Å", "move_over_0.5_Å": "7 O, 3 In and 1 Zn", "bonds_broken": "3 In–O and 2 Zn–O", "bonds_made": "5 In–O and 1 Zn–O"}, "saddle": {"its_unstable_mode_moves_most": "O", "moving_O's_metals": "Ga at 1.88 Å (4 O), In at 2.08 Å (4 O), Zn at 2.13 Å (4 O)", "atoms_within_3.5_Å_of_the_moving_O_xyz": "O 0.00 0.00 0.00; Ga 0.32 1.85 0.07; In 1.22 -1.34 -1.01; Zn -1.49 -1.20 0.93; O -1.42 2.35 -0.54; O 2.80 -0.20 -0.26; Zn 1.08 -0.70 2.54; O -0.01 -2.18 2.05; O 0.44 2.61 1.77; O -3.03 -0.02 0.98; O -1.80 -2.65 -0.32; In -1.60 1.22 -2.62; O 1.55 2.74 -0.99; O -2.72 -0.40 -1.91", "imaginary_wavenumber_cm⁻¹": 51}, "end": {"metals_about_the_emptied_site": "InGaZn2"}, "end_over_the_start_eV": {"r²SCAN": 0.64, "HSE06": 0.58, "DD-PBE0": 0.56, "HISS": 0.56}, "barrier_eV": {"r²SCAN": 0.97, "HSE06": 0.89, "DD-PBE0": 0.9, "HISS": 0.92}, "barrier's_range_across_methods": {"eV": 0.08, "percent_of_their_mean": 9}, "zero-point_change_eV": 0.0, "other_saddles_that_slow_it": [{"over_r²SCAN's_highest_eV": {"r²SCAN": -0.05, "HSE06": -0.08, "DD-PBE0": -0.04, "HISS": -0.01}, "imaginary_wavenumber_cm⁻¹": 30, "zero-point_change_eV": -0.01, "prefactor_THz": {"100 °C": 8.4, "250 °C": 8.4, "400 °C": 8.4}}, {"over_r²SCAN's_highest_eV": {"r²SCAN": -0.05, "HSE06": -0.06, "DD-PBE0": -0.03, "HISS": 0.0}, "imaginary_wavenumber_cm⁻¹": 32, "zero-point_change_eV": -0.01, "prefactor_THz": {"100 °C": 4.4, "250 °C": 4.3, "400 °C": 4.3}}, {"over_r²SCAN's_highest_eV": {"r²SCAN": -0.08, "HSE06": 0.01, "DD-PBE0": 0.07, "HISS": 0.13}, "imaginary_wavenumber_cm⁻¹": 50, "zero-point_change_eV": -0.04, "prefactor_THz": {"100 °C": 11.0, "250 °C": 9.2, "400 °C": 8.7}}], "rates": {"100 °C": {"prefactor_THz": 5.9, "log10_of_the_rate_per_second": {"r²SCAN": -0.5, "HSE06": 0.4, "DD-PBE0": -0.2, "HISS": -1.2}, "range_in_decades": 1.6}, "250 °C": {"prefactor_THz": 6.3, "log10_of_the_rate_per_second": {"r²SCAN": 3.2, "HSE06": 3.8, "DD-PBE0": 3.4, "HISS": 2.7}, "range_in_decades": 1.1}, "400 °C": {"prefactor_THz": 6.4, "log10_of_the_rate_per_second": {"r²SCAN": 5.2, "HSE06": 5.7, "DD-PBE0": 5.4, "HISS": 4.9}, "range_in_decades": 0.8}}, "notes": ["Its rates count the other saddles given too, while the barrier and the prefactor beside them are those of r²SCAN's highest alone. A height over it is from single points at both saddles, as the search left them, with spin tested only at a narrow gap."]}, {"hop": "the vacancy moves", "saddles_on_the_way": 4, "film's_change": {"furthest_move": "O by 2.58 Å", "move_over_0.5_Å": "9 O, 2 In and 2 Zn", "bonds_broken": "3 In–O, 2 Ga–O and 2 Zn–O", "bonds_made": "3 In–O and 4 Zn–O"}, "saddle": {"its_unstable_mode_moves_most": "O", "moving_O's_metals": "Ga at 1.83 Å (4 O), In at 2.02 Å (5 O)", "atoms_within_3.5_Å_of_the_moving_O_xyz": "O 0.00 0.00 0.00; Ga 1.00 0.10 -1.53; In -0.91 1.03 1.48; O -0.50 -0.09 -2.70; Ga -1.74 -1.19 -1.79; O 2.57 -0.74 -1.48; O -2.12 -0.61 2.16; O 1.28 1.78 -2.28; Zn 3.17 0.01 0.25; O -0.06 -2.96 1.18; O -0.10 2.99 1.16; O -2.82 1.51 0.74; O -3.10 -1.04 -0.56; O -0.88 -2.77 -1.69; O 2.81 -1.59 1.19", "imaginary_wavenumber_cm⁻¹": 101}, "end": {"metals_about_the_emptied_site": "In2Ga2"}, "end_over_the_start_eV": {"r²SCAN": 0.44, "HSE06": 0.38, "DD-PBE0": 0.35, "HISS": 0.39}, "barrier_eV": {"r²SCAN": 1.03, "HSE06": 0.94, "DD-PBE0": 0.97, "HISS": 0.99}, "barrier's_range_across_methods": {"eV": 0.09, "percent_of_their_mean": 9}, "zero-point_change_eV": -0.02, "other_saddles_that_slow_it": [{"over_r²SCAN's_highest_eV": {"r²SCAN": -0.11, "HSE06": -0.13, "DD-PBE0": -0.11, "HISS": -0.09}, "imaginary_wavenumber_cm⁻¹": 30, "zero-point_change_eV": -0.01, "prefactor_THz": {"100 °C": 8.4, "250 °C": 8.4, "400 °C": 8.4}}, {"over_r²SCAN's_highest_eV": {"r²SCAN": -0.11, "HSE06": -0.11, "DD-PBE0": -0.1, "HISS": -0.07}, "imaginary_wavenumber_cm⁻¹": 32, "zero-point_change_eV": -0.01, "prefactor_THz": {"100 °C": 4.4, "250 °C": 4.3, "400 °C": 4.3}}, {"over_r²SCAN's_highest_eV": {"r²SCAN": -0.13, "HSE06": -0.04, "DD-PBE0": 0.0, "HISS": 0.06}, "imaginary_wavenumber_cm⁻¹": 50, "zero-point_change_eV": -0.04, "prefactor_THz": {"100 °C": 11.0, "250 °C": 9.2, "400 °C": 8.7}}], "rates": {"100 °C": {"prefactor_THz": 16.0, "log10_of_the_rate_per_second": {"r²SCAN": -0.7, "HSE06": 0.3, "DD-PBE0": -0.3, "HISS": -1.2}, "range_in_decades": 1.5}, "250 °C": {"prefactor_THz": 16.0, "log10_of_the_rate_per_second": {"r²SCAN": 3.1, "HSE06": 3.8, "DD-PBE0": 3.3, "HISS": 2.7}, "range_in_decades": 1.1}, "400 °C": {"prefactor_THz": 16.0, "log10_of_the_rate_per_second": {"r²SCAN": 5.2, "HSE06": 5.7, "DD-PBE0": 5.4, "HISS": 4.9}, "range_in_decades": 0.8}}, "notes": ["Its rates count the other saddles given too, while the barrier and the prefactor beside them are those of r²SCAN's highest alone. A height over it is from single points at both saddles, as the search left them, with spin tested only at a narrow gap."]}, {"hop": "the vacancy moves", "saddles_on_the_way": 2, "film's_change": {"furthest_move": "O by 2.88 Å", "move_over_0.5_Å": "10 O, 2 Zn and 2 In", "bonds_broken": "5 In–O, 2 Ga–O and 2 Zn–O", "bonds_made": "5 In–O, 1 Ga–O and 2 Zn–O"}, "saddle": {"its_unstable_mode_moves_most": "O", "moving_O's_metals": "Zn at 1.95 Å (4 O), Zn at 2.00 Å (4 O), In at 2.19 Å (5 O)", "atoms_within_3.5_Å_of_the_moving_O_xyz": "O 0.00 0.00 0.00; Zn -1.45 1.26 -0.32; Zn -0.88 -1.17 -1.36; In 1.35 0.29 1.70; In 2.19 0.16 -1.59; O -1.81 0.36 -2.04; O 2.49 1.22 0.23; O 0.93 -1.52 -2.14; O 1.70 -1.72 1.59; O -0.41 0.79 2.78; Zn 1.73 -2.43 -0.27; In 1.11 2.81 -0.25; In -2.15 -0.18 2.31; O -2.84 1.26 1.02; O -0.88 3.10 -0.67", "imaginary_wavenumber_cm⁻¹": 96}, "end": {"metals_about_the_emptied_site": "In2Ga2"}, "end_over_the_start_eV": {"r²SCAN": 0.36, "HSE06": 0.18, "DD-PBE0": 0.1, "HISS": 0.04}, "barrier_eV": {"r²SCAN": 1.11, "HSE06": 1.01, "DD-PBE0": 0.96, "HISS": 0.93}, "barrier's_range_across_methods": {"eV": 0.18, "percent_of_their_mean": 18}, "zero-point_change_eV": 0.02, "rates": {"100 °C": {"prefactor_THz": 6.4, "log10_of_the_rate_per_second": {"r²SCAN": -2.2, "HSE06": -0.8, "DD-PBE0": -0.2, "HISS": 0.3}, "range_in_decades": 2.5}, "250 °C": {"prefactor_THz": 7.9, "log10_of_the_rate_per_second": {"r²SCAN": 2.2, "HSE06": 3.2, "DD-PBE0": 3.6, "HISS": 4.0}, "range_in_decades": 1.8}, "400 °C": {"prefactor_THz": 8.7, "log10_of_the_rate_per_second": {"r²SCAN": 4.6, "HSE06": 5.4, "DD-PBE0": 5.7, "HISS": 6.0}, "range_in_decades": 1.4}}}, {"hop": "the vacancy moves", "saddles_on_the_way": 2, "film's_change": {"furthest_move": "O by 2.27 Å", "move_over_0.5_Å": "6 O and 2 In", "bonds_broken": "3 In–O, 2 Ga–O and 3 Zn–O", "bonds_made": "5 In–O, 2 Ga–O and 1 Zn–O"}, "saddle": {"its_unstable_mode_moves_most": "O", "moving_O's_metals": "Zn at 1.92 Å (4 O), Zn at 2.13 Å (4 O), In at 2.19 Å (5 O), Ga at 2.28 Å (5 O)", "atoms_within_3.5_Å_of_the_moving_O_xyz": "O 0.00 0.00 0.00; Zn -0.58 0.75 -1.67; Zn 1.86 -0.82 -0.66; In 0.99 1.36 1.40; Ga -0.65 -2.05 -0.75; O 1.03 -2.40 0.07; O 1.33 -0.45 2.31; O -1.89 -0.85 -1.80; O 1.20 0.34 -2.50; In -0.03 -2.00 2.03; O 1.41 2.50 -0.23; O -1.62 -2.56 0.74; O -1.86 -0.41 2.62; O -1.48 2.37 -1.87; O -0.51 2.46 2.31", "imaginary_wavenumber_cm⁻¹": 45}, "end": {"metals_about_the_emptied_site": "InZn2"}, "end_over_the_start_eV": {"r²SCAN": -0.16, "HSE06": -0.28, "DD-PBE0": -0.43, "HISS": -0.46}, "barrier_eV": {"r²SCAN": 1.35, "HSE06": 1.42, "DD-PBE0": 1.46, "HISS": 1.54}, "barrier's_range_across_methods": {"eV": 0.19, "percent_of_their_mean": 13}, "zero-point_change_eV": -0.03, "rates": {"100 °C": {"prefactor_THz": 27.0, "log10_of_the_rate_per_second": {"r²SCAN": -4.8, "HSE06": -5.7, "DD-PBE0": -6.3, "HISS": -7.3}, "range_in_decades": 2.5}, "250 °C": {"prefactor_THz": 25.0, "log10_of_the_rate_per_second": {"r²SCAN": 0.4, "HSE06": -0.3, "DD-PBE0": -0.7, "HISS": -1.4}, "range_in_decades": 1.8}, "400 °C": {"prefactor_THz": 24.0, "log10_of_the_rate_per_second": {"r²SCAN": 3.3, "HSE06": 2.7, "DD-PBE0": 2.4, "HISS": 1.9}, "range_in_decades": 1.4}}}, {"hop": "the vacancy moves", "saddles_on_the_way": 1, "film's_change": {"furthest_move": "O by 2.17 Å", "move_over_0.5_Å": "3 O, 2 Zn, 1 Ga and 1 In", "bonds_broken": "2 In–O, 1 Ga–O and 2 Zn–O", "bonds_made": "1 In–O, 1 Ga–O and 2 Zn–O"}, "saddle": {"its_unstable_mode_moves_most": "O", "moving_O's_metals": "Zn at 1.99 Å (4 O), Zn at 2.06 Å (5 O), In at 2.29 Å (5 O), Ga at 2.32 Å (5 O)", "atoms_within_3.5_Å_of_the_moving_O_xyz": "O 0.00 0.00 0.00; Zn -0.52 0.39 -1.89; Zn 2.00 -0.05 -0.47; In -1.06 1.07 1.72; Ga -0.11 -2.05 -1.07; O 1.23 -0.77 -2.19; O -1.56 -1.25 -2.05; Zn -0.30 2.82 -0.64; O -0.69 -2.81 0.49; O -1.14 -0.92 2.57; O 1.87 2.40 -0.49; O 2.85 0.32 1.20; Zn -2.31 -1.80 1.07; O -3.21 -0.39 0.07; O -1.77 2.68 0.58; O -0.64 2.13 -2.45; O 0.53 2.16 2.47", "imaginary_wavenumber_cm⁻¹": 102}, "end": {"metals_about_the_emptied_site": "InGaZn"}, "end_over_the_start_eV": {"r²SCAN": 0.95, "HSE06": 0.93, "DD-PBE0": 0.99, "HISS": 1.05}, "barrier_eV": {"r²SCAN": 1.4, "HSE06": 1.47, "DD-PBE0": 1.61, "HISS": 1.73}, "barrier's_range_across_methods": {"eV": 0.33, "percent_of_their_mean": 21}, "zero-point_change_eV": -0.09, "rates": {"100 °C": {"prefactor_THz": 59.0, "log10_of_the_rate_per_second": {"r²SCAN": -5.2, "HSE06": -6.1, "DD-PBE0": -8.0, "HISS": -9.7}, "range_in_decades": 4.5}, "250 °C": {"prefactor_THz": 41.0, "log10_of_the_rate_per_second": {"r²SCAN": 0.1, "HSE06": -0.6, "DD-PBE0": -1.9, "HISS": -3.1}, "range_in_decades": 3.2}, "400 °C": {"prefactor_THz": 35.0, "log10_of_the_rate_per_second": {"r²SCAN": 3.0, "HSE06": 2.5, "DD-PBE0": 1.5, "HISS": 0.6}, "range_in_decades": 2.5}}, "notes": ["At the end, relaxing in HSE06 led to another structure, with a move of 0.6 Å, so that has no value."]}, {"hop": "the vacancy moves", "saddles_on_the_way": 2, "film's_change": {"furthest_move": "O by 2.66 Å", "move_over_0.5_Å": "10 O, 2 In and 1 Zn", "bonds_broken": "5 In–O, 1 Ga–O and 2 Zn–O", "bonds_made": "4 In–O, 1 Ga–O and 2 Zn–O"}, "saddle": {"its_unstable_mode_moves_most": "O", "moving_O's_metals": "In at 2.03 Å (4 O), In at 2.03 Å (5 O), In at 2.45 Å (5 O)", "atoms_within_3.5_Å_of_the_moving_O_xyz": "O 0.00 0.00 0.00; In -1.06 1.60 0.65; In 0.83 -1.70 -0.73; In 1.91 1.46 -0.50; O 2.58 -0.50 -0.07; O 0.54 2.88 0.34; In -0.77 -1.32 2.53; O -0.46 1.80 2.60; O -2.95 1.55 0.07; O -2.48 -1.83 1.30; O -0.81 -3.07 -1.27", "imaginary_wavenumber_cm⁻¹": 162}, "end": {"metals_about_the_emptied_site": "In3"}, "end_over_the_start_eV": {"r²SCAN": 0.6, "HSE06": 0.47, "DD-PBE0": 0.38, "HISS": 0.35}, "barrier_eV": {"r²SCAN": 1.6, "HSE06": 1.62, "DD-PBE0": 1.56, "HISS": 1.6}, "barrier's_range_across_methods": {"eV": 0.05, "percent_of_their_mean": 3}, "zero-point_change_eV": 0.02, "rates": {"100 °C": {"prefactor_THz": 1.7, "log10_of_the_rate_per_second": {"r²SCAN": -9.3, "HSE06": -9.6, "DD-PBE0": -8.9, "HISS": -9.4}, "range_in_decades": 0.7}, "250 °C": {"prefactor_THz": 2.0, "log10_of_the_rate_per_second": {"r²SCAN": -3.1, "HSE06": -3.3, "DD-PBE0": -2.8, "HISS": -3.2}, "range_in_decades": 0.5}, "400 °C": {"prefactor_THz": 2.2, "log10_of_the_rate_per_second": {"r²SCAN": 0.4, "HSE06": 0.2, "DD-PBE0": 0.6, "HISS": 0.3}, "range_in_decades": 0.4}}}], "notes": ["At the start, relaxing in HSE06 led to another structure, with a move of 0.6 Å, so that has no value."]}, {"charge": "0", "start": {"vacant_O_site_in_the_perfect_film": {"its_metals_(and_how_many_O_each_has)": "In at 2.00 Å (5 O), In at 2.07 Å (6 O), In at 2.09 Å (5 O)", "Bader_charge_e": -1.29, "electron's_potential_energy_over_the_mean_at_O_eV": 0.32}, "trapped_electrons": {"of_the_highest_filled_level": "In with 4 O has 22% (and gains 0.71 e), In with 4 O has 9% (and gains 0.33 e)", "closest_of_those_metals": "In–In at 2.96 Å, against 3.55 in the perfect film"}}, "search": "14 relaxations at neighbouring places, 18 NEBs and 15 saddles", "ionising": "It can give electrons to the conduction band. In r²SCAN the lowest such way found has its top 1.04 eV over the start. That is only an upper bound, and has no rate, since the band lies well over its true edge at this k-point. That way is lower than any hop that was found at this charge, so in r²SCAN it would probably ionise first.", "hops": [{"hop": "the vacancy moves", "saddles_on_the_way": 2, "film's_change": {"furthest_move": "O by 3.72 Å", "move_over_0.5_Å": "4 O, 2 Zn and 3 In", "bonds_broken": "5 Zn–O", "bonds_made": "3 In–O and 1 Zn–O"}, "saddle": {"its_unstable_mode_moves_most": "O", "moving_O's_metals": "In at 2.02 Å (5 O), In at 2.04 Å (5 O), Zn at 2.13 Å (3 O)", "atoms_within_3.5_Å_of_the_moving_O_xyz": "O 0.00 0.00 0.00; In -0.89 0.17 1.81; In 0.27 0.45 -1.97; Zn 0.03 -2.06 -0.51; O -1.10 -1.17 -2.26; O -0.60 -1.87 2.04; O -2.80 -0.33 0.72; O 2.43 1.47 -0.83; Zn -2.76 -1.20 -1.09; O -0.01 2.50 -2.03; In -0.90 3.09 -0.26; O -1.70 -2.97 -0.22; O 3.07 0.13 1.65", "imaginary_wavenumber_cm⁻¹": 84}, "end": {"trapped_electrons": {"of_the_highest_filled_level": "Zn with 2 O has 26% (and gains 0.56 e), Zn with 3 O has 26% (and gains 0.58 e)", "closest_of_those_metals": "Zn–Zn at 2.37 Å, against 3.19 in the perfect film"}, "metals_about_the_emptied_site": "InZn3"}, "end_over_the_start_eV": {"r²SCAN": 0.87, "HSE06": 0.88, "DD-PBE0": 0.88, "HISS": 0.86, "HSE06, relaxed": 0.88}, "barrier_eV": {"r²SCAN": 2.06, "HSE06": 2.04, "DD-PBE0": 2.09, "HISS": 2.11, "HSE06, relaxed": 2.03}, "barrier's_range_across_methods": {"eV": 0.08, "percent_of_their_mean": 4}, "zero-point_change_eV": 0.0, "other_saddles_that_slow_it": [{"over_r²SCAN's_highest_eV": {"r²SCAN": -0.03, "HSE06": 0.24, "DD-PBE0": 0.53, "HISS": 0.64}, "imaginary_wavenumber_cm⁻¹": 106, "zero-point_change_eV": -0.06, "prefactor_THz": {"100 °C": 280.0, "250 °C": 230.0, "400 °C": 210.0}}], "rates": {"100 °C": {"prefactor_THz": 21.0, "log10_of_the_rate_per_second": {"DD-PBE0": -21.0, "HSE06, relaxed": -16.2}, "range_in_decades": 4.8}, "250 °C": {"prefactor_THz": 23.0, "log10_of_the_rate_per_second": {"DD-PBE0": -10.9, "HSE06, relaxed": -7.5}, "range_in_decades": 3.4}, "400 °C": {"prefactor_THz": 24.0, "log10_of_the_rate_per_second": {"DD-PBE0": -5.3, "HSE06, relaxed": -2.7}, "range_in_decades": 2.6}}, "notes": ["Its rates count the other saddle given too, while the barrier and the prefactor beside them are those of r²SCAN's highest alone. A height over it is from single points at both saddles, as the search left them, with spin tested only at a narrow gap. Relaxed HSE06 takes HSE06's.", "It has no rate in r²SCAN, HSE06 and HISS, where at another of its saddles the highest filled level lies over the conduction edge or within 0.3 eV of it."]}]}], "note_on_the_runs": "A run of rough relaxations has up to four, with the time of all and the steps of the longest.", "run_times": ["rough r²SCAN relaxations of a search, in our DFT code, 11 runs (167 atoms): 109 to 574 s each on 8 vCPUs (AMD EPYC).", "rough r²SCAN bands, with their saddles and descents, in our DFT code, 64 runs (167 atoms): 138 to 2,432 s each on 8 vCPUs (AMD EPYC, Intel Xeon).", "r²SCAN saddle search and single point, in our DFT code, 8 runs (167 atoms): 282 to 666 s each on 8 vCPUs (AMD EPYC, AMD EPYC 9755, Intel Xeon).", "a rough r²SCAN saddle and its descents, in our DFT code, 8 runs (167 atoms): 274 to 1,448 s each on 4 vCPUs (AMD EPYC, AMD EPYC 9755, Intel Xeon).", "single points in HSE06, DD-PBE0, HISS, with the search for lower states, in our DFT code, 7 runs (167 atoms): 42 to 52 s each on one H100.", "HSE06 saddle search and single point, in our DFT code, 4 runs (167 atoms): 32 to 40 s each on one H100.", "r²SCAN relaxation and single point, in our DFT code, 7 runs (167 atoms): 223 to 466 s each on 8 vCPUs (AMD EPYC, AMD EPYC 9755, Intel Xeon).", "HSE06 relaxation and single point, in our DFT code, 3 runs (167 atoms): 23 to 36 s each on one H100.", "the whole cell's rough r²SCAN force constants, by finite differences, in our DFT code, 5 runs (167 atoms): 187 to 224 s each on one H200.", "the whole cell's rough r²SCAN force constants, by finite differences, in our DFT code, 9 runs (167 atoms): 198 to 216 s each on one H100.", "single points in HSE06, DD-PBE0, HISS, with the search for lower states, in our DFT code, 7 runs (167 atoms): 42 to 129 s each on one H200.", "HSE06 relaxation and single point, in our DFT code, 4 runs (167 atoms): 23 to 31 s each on one H200.", "HSE06 saddle search and single point, in our DFT code, 3 runs (167 atoms): 32 to 37 s each on one H200.", "single points in r²SCAN, HSE06, DD-PBE0, HISS, with the search for lower states, in our DFT code, 11 runs (167 atoms): 43 to 356 s each on one H100."]}